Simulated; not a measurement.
{"formula": "SrPd8P2", "space_group": "C2/m", "property": "orbital make-up of the electronic states", "method": {"name": "r²SCAN, with Löwdin's projections of the states", "program": "our DFT code", "known_error": "In our tests on 61 crystals, our DFT code and VASP agreed within 0.05 eV on a centre and 1 point on a share nine times in ten, but another choice of orbitals often changes a share by 10 to 60% of itself, and typically moves a centre by 0.1 eV, or by 0.3 for an early metal's d and 0.7 for a metal's p."}, "notes": ["Our DFT code projects the states on free atoms' orbitals, made orthogonal by Löwdin's method, and our own script averages over energy, so counts and shares are approximate.", "A shell's centre is the mean energy of the middle 80% of its filled states, over all its element's atoms, and its marks are the means around their 10% and 90% points. Its count includes its share of the bonds, so a formally empty shell has one too.", "Energies are from the Fermi level, and states are counted down to −12 eV, or −17 for P 3p. A shell may have gaps between its marks, so its centre is a mean and needn't be a level. Weight in a distant band can pull a mark far out, and the centre too.", "Densities of states are of both spins, and are converged to about 5%, except beside narrow peaks and in dips. Those at the Fermi level are averaged over about 0.1 eV, so beside a steep edge they take in its tail.", "The rest of the states lies in shells that aren't named, such as most elements' outer s, or in no orbital, as between the atoms. Most metals' empty p shells aren't projected on, so their neighbours' counts and shares take in part of that weight.", "The empty d shell of Sr is projected on for the shares, and not for the counts.", "The d shell of Sr is wide enough to take in part of the neighbours' states, so its weight at the Fermi level can be too high."], "structure": {"cell": {"a": 11.812, "b": 4.079, "c": 9.373, "beta": 127.58}, "sites": [["Sr", "2a", 0, 0, 0], ["Pd", "4i", 0.0309, 0, 0.3771], ["Pd", "4i", 0.2532, 0, 0.9032], ["Pd", "4i", 0.3232, 0, 0.6514], ["Pd", "4i", 0.3391, 0, 0.3592], ["P", "4i", 0.4336, 0, 0.21]], "relaxed_in": "r²SCAN", "starting_structure": "a guess, made by putting other elements into another crystal's structure, and relaxing or resizing it with learned potentials"}, "values": {"filled_shells": {"Pd 4d": {"electrons_per_atom": 9.3, "centre_eV": -2.98, "lower_mark_eV": -5.1, "upper_mark_eV": -1.2}, "P 3p": {"electrons_per_atom": 3.5, "centre_eV": -5.05, "lower_mark_eV": -6.6, "upper_mark_eV": -0.9}}, "states_at_the_fermi_level_per_eV_per_atom": 0.37, "mean_states_per_eV_per_atom_in_ranges_from_the_fermi_level": {"−1.5 to 0 eV": 0.82, "−0.3 to 0 eV": 0.45, "0 to 0.3 eV": 0.35, "0 to 1.5 eV": 0.37}, "shares_at_the_fermi_level_percent": {"Pd 4d": 57, "P 3p": 20, "Sr 4d": 5, "the rest": 18}, "states_at_the_fermi_level_per_eV_per_atom_of_its_element": {"Sr 4d": 0.18, "Pd 4d": 0.29, "P 3p": 0.4}}, "ground_state": {"method": "r²SCAN", "program": "our DFT code", "energy_above_hull_meV_per_atom": 2, "magnetic_order": "none"}, "notes_on_the_results": {"notes": ["Within 1.5 eV of the Fermi level the density of states, per eV and atom and averaged over about 0.1 eV, is highest (1.65) at the lower end of that range. Within 1.5 eV of the Fermi level it is lowest (0.34) at +0.15 eV."]}, "run_times": {"this_property": ["Our DFT code, r²SCAN single point with density of states, 2 runs (11 atoms, 10×10×10 k-mesh, 18×18×18 k-mesh for the density of states): 2.1 to 2.3 min each on 16 vCPUs (AMD EPYC).", "Of these, the runs added for the analysis of the shells (methods run: r²SCAN) used 33 vCPU-minutes.", "Of these, the runs added for the analysis of the Fermi level (methods run: r²SCAN) used 36 vCPU-minutes.", "A calculation may also rest on runs that weren't added for it."]}}